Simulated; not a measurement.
{"series": "Local modes of B_Ga–In_Ga in wurtzite GaN, by charge", "what_changes": "the charge", "about": "These values are gathered from the members' own records, and the series may have further members that aren't given here. A pair of members is compared in the methods that have both. The methods disagree on it if two put it in opposite orders, each by more than any stated margin, and it's otherwise too close to tell if one is within that margin. Signs are counted likewise. A percentage is null where the mean size is within the margin. Agreement between methods doesn't show that they're right.", "quantities": [{"quantity": "the harmonic wavenumber of the highest local vibrational mode of the defect's light atoms and their neighbours, in cm⁻¹", "methods_and_checks": ["Plane-wave PAW DFT in VASP, by finite displacements, in cells of 64 to 224 sites. Each method relaxes the defect itself, on one fixed lattice. A mode counts as local only outside the host's phonon bands, so a defect with none may still vibrate faster than one whose mode lies in a gap between them. Another method's value is for the mode that is highest in r²SCAN, though it may not be that method's own highest. It's r²SCAN's value times their ratio, which may be from a smaller cell or fewer k-points. A small v is a vacancy. For modes of heavier atoms, r²SCAN passed a check against 45 measured lines in semiconductors, with none in an oxide. It found no mode for one. Its harmonic values of the rest were 2.0% off on average and 9% at worst, and its changes between defects in one host were 8% off, with the right sign in 269 of the 270 that were over 3%. HSE06 was about 2% off, and PBEsol and RPBE 3 to 4% too low."], "members": [{"member": "0", "note": "In r²SCAN it lies 5% above the host's phonon bands, but so near them that the longest longitudinal optical waves, which the cell lacks, may reach it. The light atom with the largest share is B (49%), which is nearest to N at 1.62 Å and N at 1.64 Å.", "r²SCAN": 783.0, "HSE06": 800.0, "PBEsol": 775.0, "RPBE": 785.0}, {"member": "+1", "note": "In r²SCAN it lies 31% above the host's phonon bands. The light atom with the largest share is B (66%), which is nearest to N at 1.51 Å and N at 1.52 Å.", "r²SCAN": 972.0, "HSE06": 994.0}], "agreement": {"margin": 10.0, "all methods": {"on_each_member's_sign": {"agree": 2, "disagree": 0}, "on_each_pair's_order": {"agree": 1, "disagree": 0}}, "HSE06 against r²SCAN": {"on_each_member's_sign": {"agree": 2, "disagree": 0}, "on_each_pair's_order": {"agree": 1, "disagree": 0}, "mean_difference": 19.5, "mean_absolute_difference_as_percent_of_the_mean_size": 2.2, "mean_absolute_difference_in_changes_between_members_as_percent_of_their_mean_size": 2.6}}}]}